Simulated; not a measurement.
{"material": "Pnma IrSi(011) on P-42₁m AgYTe₂(101)", "family": "metals on semiconductors and insulators", "design": {"substrate": "AgYTe2", "film": "IrSi", "fit": 1}, "method": "One abrupt interface between two stoichiometric slabs in vacuum, at 0 K, with the film strained to the substrate. Indices are on the axes of each space group's standard setting. Each crystal was relaxed beforehand in r²SCAN+rVV10 in VASP. The learned potential PET-MAD ranked its faces and endings, and with D3 chose the arrangement, and but for magnetic metals and some other magnets set the film's thinning and inner displacements and each slab's far face, which DFT holds as they are. r²SCAN+rVV10 in our DFT code (PAW, 480 eV, dipole correction) relaxed up to 6 Å on each side of the interface, and the same atoms of each slab alone, for up to three pairs of endings. The values are those of the pair with the highest work of separation less the cost of its two cuts, which is the potential's less what the bare slabs gain in DFT. Band edges are those of the unstrained bulk crystals in HSE06, plus any spin–orbit shift from r²SCAN in VASP, lined up by the atoms' potentials in each slab's middle, and followed to the interface along any field there.", "check_against_measurements": {"summary": "The barriers were compared with published measurements on 249 pairs, whatever face was measured and with a pair's two barriers related by its measured gap, and were 0.45 eV off for electrons and 0.53 for holes (root mean square), with the largest misses on wide gaps. Their differences between two substrates under one metal beat predicting none, though for electrons only narrowly without the gaps of over 5 eV, but those between two metals on one substrate didn't: they were 0.44 eV off against 0.38, though 70% of those measured at 0.2 eV or more had the right sign. The works were compared with those of 62 pairs, mostly from liquid drops on ceramics or glass and then raised by 28% (the median by which the solid metals' calculated surface energies exceed their liquids' measured surface tensions), and were 0.76 J/m² too high on average, most of all on nitrides, SiC and diamond, and their differences were worse than predicting none (1.04 against 0.54 J/m²). The dipole is unchecked. Where two metals' barriers were calculated to differ by 0.65 eV or more, the measured difference was typically a third of that, so a ranking of metals is the calculation's, and may not hold in real contacts. The 25 electron barriers that were calculated at 0.6 eV or less, with 1.5 eV or more for holes, were 0.5 eV too low on average. About a fifth of the library was added after this comparison: most of its magnets, ordered alloys and semimetals, every crystal of over 24 atoms, and those with Pr, Nd or a noble gas. Eleven electron barriers with those metals, seven of them Cr's, were then 0.77 eV off, or 0.43 without Cr on BN, which was 2.2 eV too low. Three more were stopped unfinished.", "properties": {"electron barrier": {"bar": "missed, with an error in a change of substrate of 0.63 eV, against a bar of 0.40 and 1.31 for predicting no change", "least_change_taken_as_resolved": "0.65 eV"}, "hole barrier": {"bar": "missed, with an error in a change of substrate of 0.80 eV, against a bar of 0.40 and 1.71 for predicting no change", "least_change_taken_as_resolved": "0.8 eV"}}, "failed": {"a barrier's change between two metals on one substrate": "an error of 0.44 eV, against a bar of 0.40 and 0.38 for predicting no change", "work of separation": "an error in a change of 1.04 J/m², against a bar of 0.45 and 0.54 for predicting no change"}}, "known_limit": "Against measurements of liquid metals on crystals with a gap, this method's works of separation did worse than predicting no change. They are those of ideal, clean faces, and can be many times the measured ones, above all on diamond, SiC and nitrides.", "warnings": ["Nothing tests how far the two crystals would react in time, or whether this interface could be grown. Other faces, endings or oxygen contents can give very different values."], "substrate": {"formula": "AgYTe2", "space_group": "P-42_1m", "lattice_lengths_A": [7.124, 7.124, 4.634], "face": "(101)", "cells_in_the_ending": 1, "outer_planes_before_relaxing": "Te₂, Ag at 0.3 Å, Y at 1.1 Å, Y at 1.5 Å", "on_the_relaxed_bare_face": "each element's outermost atom lies at a depth of 0.0 Å for Te, 0.9 Å for Ag and 1.3 Å for Y", "hse06_gap_eV": 1.44, "r2scan_rvv10_gap_without_spin_orbit_coupling_eV": 1.08, "spin_orbit_coupling_included": true, "bare_ionisation_energy_eV": 5.46, "bare_electron_affinity_eV": 4.02}, "film": {"formula": "IrSi", "space_group": "Pnma", "lattice_lengths_A": [5.529, 3.248, 6.244], "face": "(011)", "cells_in_the_ending": 1, "outer_planes_before_relaxing": "Si₂, Ir₄ at 0.9 Å, Si₂ at 1.8 Å, Si₂ at 2.9 Å", "on_the_relaxed_bare_face": "each element's outermost atom lies at a depth of 0.0 Å for Si and 0.6 Å for Ir", "note": "The lattice lengths are the unstrained crystal's, and the bare levels the strained film's.", "bare_work_function_eV": 4.85}, "fit": "3 cells of IrSi(011) on 2 of AgYTe₂(101), with [01-1] along [010], in 121.1 Å² and 192 atoms; the film is strained by +2.5% and +1.2% in the plane and −1.8% along its normal", "values": {"electron_barrier_eV": 0.92, "hole_barrier_eV": 0.52, "work_of_separation_J_per_m2": 1.18, "shortest_distance_across_A": 2.48, "interface_dipole_eV": -0.09}, "standard_errors": {}, "definitions": {"electron_barrier_eV": "The substrate's conduction edge less the Fermi level.", "hole_barrier_eV": "The Fermi level less the substrate's valence edge.", "work_of_separation_J_per_m2": "The energy to part the interface into two relaxed slabs, with the film still strained.", "shortest_distance_across_A": "The shortest distance between an atom of the substrate and one of the film.", "interface_dipole_eV": "How far joining raises the film's levels against the substrate's, from where a common vacuum level puts them."}, "search": ["the learned potential PET-MAD, with D3's dispersion, relaxed 32 placings, and has a work of separation of 1.21 J/m² for this one", "AgYTe₂ ends, before relaxing and in one cell of its face, in Te₂, Ag at 0.3 Å, Y at 1.1 Å, Y at 1.5 Å", "IrSi ends, before relaxing and in one cell of its face, in Si₂, Ir₄ at 0.9 Å, Si₂ at 1.8 Å, Si₂ at 2.9 Å"], "other_endings": [], "bonding": "shortest distance across 2.48 Å (Si–Ag, the film's atom first); contacts within 1.17 times their covalent radii and 0.7 Å of both atoms' shortest: Si–Ag 1.7 per nm² at 2.48–2.78 Å, Si–Te 2.5 per nm² at 2.53–2.83 Å, Ir–Te 2.5 per nm² at 2.73–2.84 Å, Ir–Ag 2.5 per nm² at 2.74–3.12 Å, Si–Y 4.1 per nm² at 2.77–3.48 Å, Ir–Y 5.0 per nm² at 2.99–3.42 Å", "structure": {"cell_A": [[7.124, 0.0, 0.0], [0.0, 16.997, 0.0], [0.0, 0.0, 46.08]], "symbols": "Te Te Ag Y Y Ag Te Te Te Te Ag Y Y Ag Te Te Te Te Ag Y Y Ag Te Te Te Te Ag Y Y Ag Te Te Te Te Ag Y Y Ag Te Te Te Te Ag Y Y Ag Te Te Te Te Ag Y Y Ag Te Te Te Te Ag Y Y Ag Te Te Te Te Ag Y Y Ag Te Te Te Te Ag Y Y Ag Te Te Te Te Ag Y Y Ag Te Te Te Te Ag Y Y Ag Te Te Si Si Ir Ir Ir Ir Si Si Si Si Ir Ir Ir Ir Si Si Si Si Ir Ir Ir Ir Si Si Si Si Ir Ir Ir Ir Si Si Si Si Ir Ir Ir Ir Si Si Si Si Ir Ir Ir Ir Si Si Si Si Ir Ir Ir Ir Si Si Si Si Ir Ir Ir Ir Si Si Si Si Ir Ir Ir Ir Si Si Si Si Ir Ir Ir Ir Si Si Si Si Ir Ir Ir Ir Si Si Si Si Ir Ir Ir Ir Si Si", "substrate_atoms": 96, "positions_from_the_learned_potential_A": [[1.29, 3.07, 6.57], [2.2, 7.25, 6.72], [3.2, 1.19, 7.47], [0.12, 0.56, 7.81], [3.28, 4.74, 8.07], [0.04, 4.21, 8.81], [5.64, 6.61, 8.84], [5.04, 2.32, 9.12], [1.46, 0.54, 10.49], [2.11, 4.63, 10.8], [3.61, 7.09, 10.78], [0.0, 6.61, 11.54], [3.56, 2.12, 11.91], [0.0, 1.61, 12.7], [5.68, 4.11, 12.74], [5.0, 8.17, 13.02], [1.44, 6.52, 14.32], [2.12, 2.09, 14.59], [3.56, 4.59, 14.64], [0.0, 4.08, 15.43], [3.56, 8.09, 15.8], [0.0, 7.58, 16.58], [5.68, 1.58, 16.63], [5.0, 5.65, 16.91], [1.44, 4.0, 18.2], [2.12, 8.07, 18.48], [3.56, 2.07, 18.53], [0.0, 1.56, 19.31], [3.56, 5.56, 19.68], [0.0, 5.05, 20.47], [5.68, 7.55, 20.51], [5.0, 3.12, 20.79], [1.44, 1.47, 22.09], [2.12, 5.54, 22.36], [3.56, 8.04, 22.41], [0.0, 7.53, 23.2], [3.61, 3.07, 23.59], [7.09, 2.44, 24.32], [5.82, 4.96, 24.58], [4.95, 0.58, 24.7], [1.57, 7.62, 25.95], [2.04, 3.01, 26.28], [3.35, 5.41, 25.91], [0.32, 5.25, 27.48], [3.52, 0.56, 27.54], [6.68, 16.74, 27.84], [5.74, 2.64, 28.2], [4.96, 7.06, 27.61], [1.29, 11.57, 6.57], [2.2, 15.75, 6.72], [3.2, 9.69, 7.47], [0.12, 9.06, 7.81], [3.28, 13.24, 8.07], [0.04, 12.71, 8.81], [5.64, 15.1, 8.84], [5.04, 10.82, 9.12], [1.46, 9.03, 10.49], [2.11, 13.13, 10.8], [3.61, 15.59, 10.78], [0.0, 15.11, 11.54], [3.56, 10.62, 11.91], [0.0, 10.11, 12.7], [5.68, 12.6, 12.74], [5.0, 16.67, 13.02], [1.44, 15.02, 14.32], [2.12, 10.59, 14.59], [3.56, 13.09, 14.64], [0.0, 12.58, 15.43], [3.56, 16.59, 15.8], [0.0, 16.08, 16.58], [5.68, 10.08, 16.63], [5.0, 14.15, 16.91], [1.44, 12.5, 18.2], [2.12, 16.56, 18.48], [3.56, 10.57, 18.53], [0.0, 10.05, 19.31], [3.56, 14.06, 19.68], [0.0, 13.55, 20.47], [5.68, 16.05, 20.51], [5.0, 11.62, 20.79], [1.44, 9.97, 22.09], [2.12, 14.04, 22.36], [3.56, 16.54, 22.41], [0.0, 16.03, 23.2], [3.65, 11.54, 23.53], [7.0, 10.96, 24.18], [5.8, 13.54, 24.45], [4.95, 9.06, 24.59], [1.35, 16.07, 25.93], [1.97, 11.63, 26.05], [3.26, 14.0, 25.51], [0.15, 13.6, 27.54], [3.14, 9.61, 28.03], [0.25, 8.59, 28.24], [5.81, 10.9, 27.42], [4.45, 14.66, 27.97], [2.42, 15.38, 39.51], [5.98, 14.6, 39.51], [0.36, 16.41, 38.88], [3.92, 2.24, 38.87], [4.47, 16.32, 38.65], [0.91, 13.65, 38.66], [2.41, 0.5, 38.12], [5.98, 1.15, 38.12], [1.05, 15.34, 36.91], [4.61, 14.63, 36.91], [6.12, 16.42, 36.16], [2.56, 2.22, 36.16], [3.05, 16.4, 35.97], [6.62, 13.57, 35.97], [1.02, 0.46, 35.23], [4.58, 1.19, 35.23], [6.88, 15.33, 34.16], [3.31, 14.64, 34.16], [4.84, 16.41, 33.45], [1.26, 2.23, 33.38], [1.76, 16.38, 33.24], [5.34, 13.58, 33.2], [6.86, 0.48, 32.49], [3.28, 1.18, 32.44], [5.54, 15.28, 31.37], [1.96, 14.61, 31.3], [3.42, 16.48, 30.75], [7.0, 2.22, 30.65], [0.45, 16.38, 30.54], [4.07, 13.59, 30.44], [5.48, 0.33, 29.91], [1.88, 1.2, 29.74], [2.42, 4.05, 39.51], [5.98, 3.26, 39.51], [0.36, 5.07, 38.88], [3.92, 7.9, 38.87], [4.47, 4.99, 38.65], [0.91, 2.32, 38.66], [2.41, 6.16, 38.12], [5.98, 6.82, 38.12], [1.05, 4.01, 36.91], [4.61, 3.3, 36.91], [6.12, 5.09, 36.16], [2.56, 7.88, 36.16], [3.05, 5.07, 35.97], [6.62, 2.24, 35.97], [1.02, 6.12, 35.23], [4.58, 6.85, 35.23], [6.87, 4.0, 34.16], [3.29, 3.29, 34.15], [4.83, 5.07, 33.46], [1.29, 7.9, 33.47], [1.74, 5.05, 33.24], [5.33, 2.25, 33.23], [6.84, 6.13, 32.53], [3.27, 6.85, 32.48], [5.46, 3.99, 31.36], [1.94, 3.3, 31.26], [3.41, 5.16, 30.8], [6.97, 7.84, 30.85], [0.44, 5.08, 30.49], [4.0, 2.24, 30.41], [5.45, 6.06, 29.91], [1.84, 6.92, 29.79], [2.42, 9.72, 39.51], [5.98, 8.93, 39.51], [0.36, 10.74, 38.88], [3.92, 13.57, 38.87], [4.47, 10.66, 38.65], [0.91, 7.99, 38.66], [2.41, 11.83, 38.12], [5.98, 12.48, 38.12], [1.05, 9.68, 36.91], [4.61, 8.97, 36.91], [6.12, 10.76, 36.16], [2.56, 13.55, 36.16], [3.05, 10.74, 35.97], [6.62, 7.91, 35.97], [1.02, 11.79, 35.23], [4.58, 12.52, 35.23], [6.87, 9.68, 34.16], [3.32, 8.98, 34.18], [4.84, 10.75, 33.45], [1.29, 13.56, 33.44], [1.79, 10.72, 33.25], [5.32, 7.92, 33.26], [6.87, 11.8, 32.47], [3.29, 12.51, 32.46], [5.48, 9.67, 31.34], [1.93, 8.97, 31.37], [3.43, 10.78, 30.71], [7.08, 13.48, 30.64], [0.46, 10.69, 30.53], [3.93, 7.92, 30.43], [5.5, 11.71, 29.79], [1.96, 12.49, 29.75]], "relaxed_positions_A": [[1.29, 3.07, 6.57], [2.2, 7.25, 6.72], [3.2, 1.19, 7.47], [0.12, 0.56, 7.81], [3.28, 4.74, 8.07], [0.04, 4.21, 8.81], [5.64, 6.61, 8.84], [5.04, 2.32, 9.12], [1.46, 0.54, 10.49], [2.11, 4.63, 10.8], [3.61, 7.09, 10.78], [0.0, 6.61, 11.54], [3.56, 2.12, 11.91], [0.0, 1.61, 12.7], [5.68, 4.11, 12.74], [5.0, 8.17, 13.02], [1.44, 6.52, 14.32], [2.12, 2.09, 14.59], [3.56, 4.59, 14.64], [0.0, 4.08, 15.43], [3.56, 8.09, 15.8], [0.0, 7.58, 16.58], [5.68, 1.58, 16.63], [5.0, 5.65, 16.91], [1.44, 4.0, 18.2], [2.12, 8.07, 18.48], [3.56, 2.07, 18.53], [0.0, 1.56, 19.31], [3.56, 5.56, 19.68], [0.0, 5.05, 20.47], [5.68, 7.55, 20.51], [5.0, 3.12, 20.79], [1.44, 1.47, 22.09], [2.12, 5.54, 22.36], [3.56, 8.04, 22.41], [0.0, 7.53, 23.2], [3.61, 3.04, 23.59], [7.07, 2.4, 24.3], [5.85, 4.94, 24.51], [4.92, 0.55, 24.71], [1.58, 7.64, 25.95], [2.03, 3.0, 26.28], [3.36, 5.36, 25.87], [0.31, 5.23, 27.42], [3.49, 0.54, 27.57], [6.62, 16.73, 27.87], [5.77, 2.6, 28.27], [4.99, 6.97, 27.54], [1.29, 11.57, 6.57], [2.2, 15.75, 6.72], [3.2, 9.69, 7.47], [0.12, 9.06, 7.81], [3.28, 13.24, 8.07], [0.04, 12.71, 8.81], [5.64, 15.1, 8.84], [5.04, 10.82, 9.12], [1.46, 9.03, 10.49], [2.11, 13.13, 10.8], [3.61, 15.59, 10.78], [0.0, 15.11, 11.54], [3.56, 10.62, 11.91], [0.0, 10.11, 12.7], [5.68, 12.6, 12.74], [5.0, 16.67, 13.02], [1.44, 15.02, 14.32], [2.12, 10.59, 14.59], [3.56, 13.09, 14.64], [0.0, 12.58, 15.43], [3.56, 16.59, 15.8], [0.0, 16.08, 16.58], [5.68, 10.08, 16.63], [5.0, 14.15, 16.91], [1.44, 12.5, 18.2], [2.12, 16.56, 18.48], [3.56, 10.57, 18.53], [0.0, 10.05, 19.31], [3.56, 14.06, 19.68], [0.0, 13.55, 20.47], [5.68, 16.05, 20.51], [5.0, 11.62, 20.79], [1.44, 9.97, 22.09], [2.12, 14.04, 22.36], [3.56, 16.54, 22.41], [0.0, 16.03, 23.2], [3.64, 11.51, 23.53], [7.04, 10.92, 24.24], [5.82, 13.5, 24.43], [4.93, 9.04, 24.62], [1.31, 16.09, 25.96], [2.06, 11.7, 26.19], [3.23, 14.1, 25.37], [0.02, 13.64, 27.42], [3.2, 9.51, 28.02], [0.28, 8.54, 28.28], [5.87, 10.82, 27.47], [4.34, 14.65, 27.97], [2.47, 15.4, 39.57], [6.03, 14.61, 39.57], [0.4, 16.42, 38.94], [3.97, 2.26, 38.93], [4.52, 16.34, 38.71], [0.96, 13.67, 38.72], [2.46, 0.51, 38.18], [6.02, 1.17, 38.18], [1.09, 15.36, 36.97], [4.66, 14.65, 36.97], [6.16, 16.44, 36.22], [2.61, 2.24, 36.22], [3.1, 16.42, 36.03], [6.67, 13.59, 36.03], [1.07, 0.47, 35.29], [4.63, 1.21, 35.29], [6.9, 15.36, 34.21], [3.32, 14.64, 34.2], [4.85, 16.42, 33.48], [1.25, 2.26, 33.4], [1.78, 16.41, 33.27], [5.37, 13.59, 33.22], [6.85, 0.48, 32.54], [3.29, 1.23, 32.48], [5.52, 15.28, 31.38], [1.93, 14.62, 31.33], [3.42, 16.48, 30.83], [6.99, 2.22, 30.74], [0.42, 16.38, 30.58], [4.07, 13.6, 30.48], [5.45, 0.36, 29.97], [1.84, 1.19, 29.71], [2.47, 4.07, 39.57], [6.03, 3.28, 39.57], [0.4, 5.09, 38.94], [3.97, 7.92, 38.93], [4.52, 5.01, 38.71], [0.96, 2.34, 38.72], [2.46, 6.18, 38.18], [6.02, 6.83, 38.18], [1.09, 4.03, 36.97], [4.66, 3.32, 36.97], [6.16, 5.11, 36.22], [2.61, 7.9, 36.22], [3.1, 5.09, 36.03], [6.67, 2.26, 36.03], [1.07, 6.14, 35.29], [4.63, 6.87, 35.29], [6.88, 4.02, 34.22], [3.29, 3.29, 34.2], [4.82, 5.09, 33.49], [1.28, 7.92, 33.5], [1.75, 5.08, 33.29], [5.35, 2.26, 33.3], [6.84, 6.12, 32.56], [3.28, 6.87, 32.57], [5.44, 4.02, 31.37], [1.94, 3.3, 31.28], [3.39, 5.17, 30.86], [6.96, 7.84, 30.9], [0.4, 5.06, 30.52], [3.96, 2.27, 30.44], [5.42, 6.1, 29.88], [1.86, 6.88, 29.87], [2.47, 9.74, 39.57], [6.03, 8.95, 39.57], [0.4, 10.76, 38.94], [3.97, 13.59, 38.93], [4.52, 10.68, 38.71], [0.96, 8.0, 38.72], [2.46, 11.85, 38.18], [6.02, 12.5, 38.18], [1.09, 9.69, 36.97], [4.66, 8.99, 36.97], [6.16, 10.77, 36.22], [2.61, 13.57, 36.22], [3.1, 10.75, 36.03], [6.67, 7.92, 36.03], [1.07, 11.8, 35.29], [4.63, 12.54, 35.29], [6.89, 9.72, 34.21], [3.34, 8.99, 34.22], [4.85, 10.77, 33.47], [1.29, 13.58, 33.46], [1.81, 10.75, 33.29], [5.34, 7.93, 33.29], [6.9, 11.83, 32.48], [3.3, 12.53, 32.51], [5.47, 9.69, 31.36], [1.92, 8.98, 31.39], [3.4, 10.78, 30.71], [7.08, 13.49, 30.49], [0.42, 10.68, 30.56], [3.93, 7.95, 30.55], [5.47, 11.72, 29.79], [1.96, 12.46, 29.86]], "largest_force_eV_per_A": 0.073}, "run_times": ["structure search with the learned potential PET-MAD and D3 (192 atoms): 395 s on 16 vCPUs (AMD EPYC).", "r²SCAN+rVV10 potentials and edges of a bulk crystal in our DFT code (8 atoms): 6 s on 16 vCPUs (AMD EPYC).", "HSE06 band edges of a bulk crystal in our DFT code (8 atoms): 19 s on 16 vCPUs (AMD EPYC).", "r²SCAN+rVV10 relaxation of a slab in our DFT code, 3 runs (96 to 192 atoms): 77 to 1,370 s each on 16 vCPUs (AMD EPYC).", "r²SCAN+rVV10 single point of a slab in our DFT code (192 atoms): 508 s on 60 vCPUs (Intel Xeon).", "r²SCAN+rVV10 single point of a slab in our DFT code, 2 runs (96 atoms): 57 to 169 s each on 16 vCPUs (AMD EPYC)."]}